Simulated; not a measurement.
{"formula": "Fr2NaMgF6", "space_group": "Fm-3m", "property": "magnetic ground state among collinear orders", "method": {"name": "r²SCAN", "program": "dft", "known_error": "On oxides and halides that come out as metals without a U in our tests, it told rightly whether a magnet has a net moment or is an antiferromagnet in 25 of 44, and gave moments to 32 of 38 that have no magnetic order."}, "notes": ["The moments are spins alone, and a site's is that within a sphere whose radius is about 0.4 of its atom's shortest bond.", "The values with spin–orbit coupling rest on a further run, with no atom moved and the spins started along c. All the others leave it out.", "Nearly all the compounds of Fr from which the hull is built are copies of like elements' compounds, so a missing competing phase is likelier than usual.", "Without a U, r²SCAN can turn an insulating oxide or halide with moments into a metal.", "r²SCAN can give a metal moments that are too large, or that the real one lacks, and can choose the wrong order."], "caution": "Some of these results are doubtful; see the notes after them.", "values": {"magnetic_order": "ferromagnetic", "kind_of_order_is_decided_in_this_method": true, "net_moment_μB_per_formula_unit": 1.0, "magnetisation_T": 0.07, "site_moments_μB": {"Fr": 0.08, "F": 0.14}, "spin_polarisation_at_fermi_level_percent": -100, "whole_band_gap_of_the_insulating_spin_eV": 7.96, "with_spin_orbit": {"net_spin_moment_μB_per_formula_unit": 0.41}, "without_it_on_the_same_k_points": {"net_spin_moment_μB_per_formula_unit": 1.0}, "list_of_orders": [{"order": "parallel spins", "energy_meV_per_magnetic_atom": 0}, {"order": "no moments", "energy_meV_per_magnetic_atom": 6.8}]}, "structure": {"cell": {"a": 8.75}, "sites": [["Fr", "8c", 0.25, 0.25, 0.25], ["Na", "4a", 0, 0, 0], ["Mg", "4b", 0.5, 0.5, 0.5], ["F", "24e", 0.2704, 0, 0]], "relaxed_in": "r²SCAN", "starting_structure": "a guess, made by putting other elements into another crystal's structure, with its cell estimated from like compounds, by learned potentials and a fit to DFT's volumes"}, "ground_state": {"method": "r²SCAN", "program": "dft", "energy_above_hull_meV_per_atom": 36}, "notes_on_the_results": {"notes": ["By their coarse meshes of k-points, the list's energies can be several meV off.", "The polarisation is averaged over about 0.1 eV, and is negative since it favours the minority spin.", "This is the lowest state found from five collinear starts. The list's distances and energies, per Fr or F atom, are from rougher runs with fewer k-points, on the structure relaxed from parallel spins. With the full k-points, and relaxed only where that promised a gain, the best other state lies 7.1 meV per Fr or F atom higher.", "It is a half-metal, with its gap in the majority spin."]}}